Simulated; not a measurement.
{"reaction": "TiF4 + BH3 → TiHF3 + BH2F", "what": "Exchange of ligands in the gas: F on Ti changes places with H on the B of BH3.", "about": "One reaction of two uncharged molecules in the gas. The first is a precursor for atomic layer or chemical vapour deposition, a fragment of one or the product of its earlier exchanges, and the other a co-reactant, etchant, by-product or radical that it may meet. Such reactions run where doses overlap, and are only analogues of those on a surface. The reaction was listed by rule, so the same pair may react faster in another way, and its molecules may never have been made. Each is taken as a monomer, though some, such as BH3 and many of Al's, dimerise. Formulas show which atoms are joined, and no multiple bonds.", "method": {"program": "PySCF 2.15.1, in Gaussian basis sets with density fitting. Elements beyond Kr have scalar-relativistic core potentials, and lighter ones no relativity.", "search": "The learned potential OrbMol-v2 searched each molecule's shapes, conformers and spins. It sought the path from random guesses with the bonds half made, and by drawing the free molecules together, and followed each saddle down on both sides. Isomers of one complex are taken to interconvert freely.", "structures": "The lowest few forms of each molecule and the lowest path's saddles were relaxed in ωB97X-D3(BJ), in def2-TZVP with def2-SVP on C and H. So were that path's intermediates, and the reactants' complex and the deepest one where the potential binds them by over 34 kJ/mol, in one whole spin. That functional also gave the harmonic vibrations (by finite differences), the dipoles, the Mayer bond orders and the Hirshfeld charges, whose free atoms are spherical, spin-restricted Hartree–Fock ones.", "energies": "Single points on those structures in def2-TZVPD, with no counterpoise correction. ωB97M-V is the main method, and each molecule has the spin that is lowest in it. Open shells are unrestricted, and so is a singlet saddle, pair's complex or molecule with a partly filled d shell, where ωB97X-D3(BJ) finds that lower. Those states were tested for stability only in that functional, from which the others start. The d⁰ molecules of Cr, Ru and Os were tested too, unless a doubt says otherwise, but are taken as open shells only where all four functionals prefer that by 8 kJ/mol or more, since exact exchange favours it. Other singlet molecules are restricted and untested. r²SCAN has no exact exchange, and usually puts barriers too low. Spin–orbit coupling is left out, but for the levels of free O, OH and halogen atoms, which are from separate first-order PBE0 runs in our DFT code.", "CCSD(T)": "On restricted Hartree–Fock orbitals with a frozen core, in def2-TZVPP, plus MP2's change on going to def2-QZVPP. It isn't extrapolated to a complete basis. Transition metals' outer s and p shells, and the d shells of Ga to Br and In to I, are correlated in these valence bases with no counterpoise correction, which overbinds their saddles and complexes (by up to 26 kJ/mol, or 39%, in a few tests in MP2).", "thermal_terms": "Ideal gases at 1 bar, of rigid rotors with unscaled harmonic vibrations, each in one conformer. The entropy of modes under about 100 cm⁻¹ is damped by Grimme's formula. All the methods share these terms.", "rates": "Transition-state theory from the free reactants over each saddle, with Eckart's tunnelling. That is in series with their meeting, as hard spheres 5 Å across, and with the products' parting, by detailed balance with such a meeting (or for a single product, with its falling apart at kT/h). They're forward rates, in the limit of high pressure, with any complex in a steady state. An error of 10 kJ/mol changes one eightfold at 300 °C. The shared entropies' error can be tenfold too, and isn't in the spread."}, "known_errors": ["Against measurements on small molecules, ωB97M-V missed three of our five marks. Its reaction enthalpies are off by 7 kJ/mol on average (8%) in 27 cases with no transition metal, which passed, and by 20 (24%) in 14 with one, which missed. Its 16 rates of abstraction are off threefold on average, which passed. Its 12 other rates are off twentyfold, and their changes between like cases by 106%, which missed. The worst are its only two of transition metals: Ti(NMe2)4 with NH3 is ten million times too slow, for no known reason, and Fe(CO)4 with H2, which changes spin, 20,000 times too fast. Its 20 activation energies are off by 7 kJ/mol (42%), which missed. In that order CCSD(T), which lacks that Ti case, is off by 6%, 16%, elevenfold, eightfold and 21%. Four more cases have no calculated rate. Nearly all the rates are of silanes and germanes, and none is of Mo, W, Ru, Rh or Ir, nor of an exchange between centres, a silylation, an addition to an oxo or a transfer of O.", "In 47 random cases with a rate, most of them small, a separate search from other random starts gave one over ten times higher in 1 (2%), by 300,000 times, and over ten times lower in 2.", "DFT refines only the potential's lowest saddle for a stage, unless that fails. "], "molecules": {"TiF4": {"spin": "singlet", "reacting_bonds": ["Ti–F 1.74 Å, order 0.98"], "dipole_D": 0.0, "symmetry_number": 12}, "BH3": {"spin": "singlet", "reacting_bonds": ["B–H 1.20 Å, order 0.98"], "charges_e": ["B +0.18"], "dipole_D": 0.0, "symmetry_number": 6}, "TiHF3": {"spin": "singlet", "reacting_bonds": ["Ti–H 1.67 Å, order 0.97"], "dipole_D": 0.28, "symmetry_number": 3}, "BH2F": {"spin": "singlet", "reacting_bonds": ["B–F 1.32 Å, order 1.21"], "charges_e": ["B +0.26"], "dipole_D": 0.79, "symmetry_number": 2}}, "reaction_enthalpy_at_298_K_kJ_mol": {"ωB97M-V": 40.7, "PW6B95-D3(BJ)": 42.1, "PBE0-D3(BJ)": 47.2, "r²SCAN-D4": 59.6, "CCSD(T)": 46.7, "range": "18.9 kJ/mol, 40% of their mean size", "signs": "agree"}, "of_which_zero_point_kJ_mol": 1.0, "reaction_entropy_at_298_K_J_mol_K": 26.8, "ωB97M-V_reaction_free_energy_at_1_bar_kJ_mol": {"100 °C": 30.7, "200 °C": 28.2, "300 °C": 25.8, "400 °C": 23.4}, "paths": [{"whole_spin": "singlet", "tries": 64, "path": "The lowest found. A lower one may exist.", "stages": [{"no_barrier": "On the potential the free reactants can fall together into an intermediate with both the old and the new bonds with no barrier. ωB97X-D3(BJ) single points at 19 places on that approach, from +0 to -45 kJ/mol over those molecules in their lowest spins, show none over 4 kJ/mol, though one between two of them wouldn't show, and that functional and basis tend to bind more than ωB97M-V does."}, {"no_barrier": "On the potential the free products can fall together into an intermediate with both the old and the new bonds with no barrier. ωB97X-D3(BJ) single points at 20 places on that approach, from +0 to -91 kJ/mol over those molecules in their lowest spins, show none over 4 kJ/mol, though one between two of them wouldn't show, and that functional and basis tend to bind more than ωB97M-V does."}], "lowest_complexes_found": [{"what": "an intermediate with both the old and the new bonds", "enthalpy_over_the_free_reactants_at_298_K_kJ_mol": {"ωB97M-V": -36.3, "PW6B95-D3(BJ)": -49.2, "PBE0-D3(BJ)": -47.5, "r²SCAN-D4": -50.3, "range": "14.0 kJ/mol, 31% of their mean size", "signs": "agree"}, "entropy_at_298_K_J_mol_K": -133.4, "parting": ["Ti–F 2.06 Å, order 0.32", "B–H 1.26 Å, order 0.75"], "forming": ["Ti–H 2.04 Å, order 0.23", "B–F 1.50 Å, order 0.76"], "other_bonds_between_the_two": ["Ti–B 2.22 Å, order 0.38", "Ti–H 2.04 Å, order 0.23"], "charge_on_the_first_reactants_atoms_e": 0.03}]}], "rates": {"no_saddle": "The methods enter only by the reaction's free energy, so their agreement says nothing of the rate's error.", "°C": [100, 200, 300, 400], "log10_rate_constant_cm3_per_molecule_and_s": {"ωB97M-V": [-13.7, -12.4, -11.6, -11.0], "PW6B95-D3(BJ)": [-13.8, -12.6, -11.7, -11.1], "PBE0-D3(BJ)": [-14.6, -13.1, -12.2, -11.5], "r²SCAN-D4": [-16.3, -14.5, -13.3, -12.5], "CCSD(T)": [-14.5, -13.1, -12.2, -11.5], "range": [2.6, 2.1, 1.7, 1.5]}, "ωB97M-V_log10_chance_per_collision": [-4.4, -3.3, -2.5, -2.0], "ωB97M-V_limited_at_300_°C_by": "the products' parting, so this is only a ceiling, and the need to line up can make the real rate far lower"}, "run_times": ["search over shapes, conformers and spins, with the learned potential OrbMol-v2, 4 runs (4 to 5 atoms): 12 to 18 s each on 4 vCPUs (AMD EPYC).", "ωB97X-D3(BJ) relaxations and vibrations, and single points in four functionals, in PySCF (5 atoms): 105 s on 8 vCPUs (AMD EPYC).", "ωB97X-D3(BJ) relaxations and vibrations, and single points in four functionals, in PySCF, 3 runs (4 to 5 atoms): 14 to 113 s each on 4 vCPUs (AMD EPYC).", "search for a reaction's path, with the learned potential OrbMol-v2 (9 atoms): 109 s on 16 vCPUs (Intel Xeon).", "ωB97X-D3(BJ) single points along a path, in PySCF, 2 runs (9 atoms): 107 to 175 s each on 8 vCPUs (AMD EPYC, Intel Xeon).", "ωB97X-D3(BJ) relaxation of a complex, its vibrations, and single points in four functionals, in PySCF (9 atoms): 388 s on 8 vCPUs (AMD EPYC).", "CCSD(T) in a triple-zeta basis, and MP2 in that and a quadruple-zeta one, in PySCF, 2 runs (5 atoms): 88 to 162 s each on 8 vCPUs (AMD EPYC).", "CCSD(T) in a triple-zeta basis, and MP2 in that and a quadruple-zeta one, in PySCF, 2 runs (4 atoms): 5 to 11 s each on 4 vCPUs (AMD EPYC)."]}